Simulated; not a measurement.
{"reaction": "TaCp(CO)4 + N2H4 → Ta(NH2NH)(CO)4 + CpH", "what": "Protolysis in the gas: the NH2NH of N2H4 takes the place of Cp on Ta, and that leaves with its H.", "abbreviations": {"CpH": "cyclopentadiene, C5H6", "Cp": "cyclopentadienyl, C5H5"}, "about": "One reaction of two uncharged molecules in the gas. The first is a precursor for atomic layer or chemical vapour deposition, a fragment of one or the product of its earlier exchanges, and the other a co-reactant, etchant, by-product or radical that it may meet. Such reactions run where doses overlap, and are only analogues of those on a surface. The reaction was listed by rule, so the same pair may react faster in another way, and its molecules may never have been made. Each is taken as a monomer, though some, such as BH3 and many of Al's, dimerise. Formulas show which atoms are joined, and no multiple bonds.", "method": {"program": "PySCF 2.15.1, in Gaussian basis sets with density fitting. Elements beyond Kr have scalar-relativistic core potentials, and lighter ones no relativity.", "search": "The learned potential OrbMol-v2 searched each molecule's shapes, conformers and spins. It sought the path from random guesses with the bonds half made, and by drawing the free molecules together, and followed each saddle down on both sides. Isomers of one complex are taken to interconvert freely.", "structures": "The lowest few forms of each molecule and the lowest path's saddles were relaxed in ωB97X-D3(BJ), in def2-TZVP with def2-SVP on C and H. So were that path's intermediates, and the reactants' complex and the deepest one where the potential binds them by over 34 kJ/mol, in one whole spin. That functional also gave the harmonic vibrations (by finite differences), the dipoles, the Mayer bond orders and the Hirshfeld charges, whose free atoms are spherical, spin-restricted Hartree–Fock ones.", "energies": "Single points on those structures in def2-TZVPD, with no counterpoise correction. ωB97M-V is the main method, and each molecule has the spin that is lowest in it. Open shells are unrestricted, and so is a singlet saddle, pair's complex or molecule with a partly filled d shell, where ωB97X-D3(BJ) finds that lower. Those states were tested for stability only in that functional, from which the others start. The d⁰ molecules of Cr, Ru and Os were tested too, unless a doubt says otherwise, but are taken as open shells only where all four functionals prefer that by 8 kJ/mol or more, since exact exchange favours it. Other singlet molecules are restricted and untested. r²SCAN has no exact exchange, and usually puts barriers too low. Spin–orbit coupling is left out, but for the levels of free O, OH and halogen atoms, which are from separate first-order PBE0 runs in our DFT code.", "thermal_terms": "Ideal gases at 1 bar, of rigid rotors with unscaled harmonic vibrations, each in one conformer. The entropy of modes under about 100 cm⁻¹ is damped by Grimme's formula. All the methods share these terms.", "rates": "Transition-state theory from the free reactants over each saddle, with Eckart's tunnelling. That is in series with their meeting, as hard spheres 5 Å across, and with the products' parting, by detailed balance with such a meeting (or for a single product, with its falling apart at kT/h). They're forward rates, in the limit of high pressure, with any complex in a steady state. An error of 10 kJ/mol changes one eightfold at 300 °C. The shared entropies' error can be tenfold too, and isn't in the spread."}, "known_errors": ["Against measurements on small molecules, ωB97M-V missed three of our five marks. Its reaction enthalpies are off by 7 kJ/mol on average (8%) in 27 cases with no transition metal, which passed, and by 20 (24%) in 14 with one, which missed. Its 16 rates of abstraction are off threefold on average, which passed. Its 12 other rates are off twentyfold, and their changes between like cases by 106%, which missed. The worst are its only two of transition metals: Ti(NMe2)4 with NH3 is ten million times too slow, for no known reason, and Fe(CO)4 with H2, which changes spin, 20,000 times too fast. Its 20 activation energies are off by 7 kJ/mol (42%), which missed. In that order CCSD(T), which lacks that Ti case, is off by 6%, 16%, elevenfold, eightfold and 21%. Four more cases have no calculated rate. Nearly all the rates are of silanes and germanes, and none is of Mo, W, Ru, Rh or Ir, nor of an exchange between centres, a silylation, an addition to an oxo or a transfer of O.", "In 47 random cases with a rate, most of them small, a separate search from other random starts gave one over ten times higher in 1 (2%), by 300,000 times, and over ten times lower in 2.", "DFT refines only the potential's lowest saddle for a stage, unless that fails. "], "molecules": {"TaCp(CO)4": {"spin": "singlet", "reacting_bonds": ["Ta–C 2.39 Å, order 0.40; summed over that group's 5 donor atoms, 1.89"], "charges_e": ["Ta +0.17"], "dipole_D": 4.14, "symmetry_number": 1}, "N2H4": {"spin": "singlet", "reacting_bonds": ["H–N 1.02 Å, order 0.99"], "dipole_D": 2.04, "symmetry_number": 2}, "Ta(NH2NH)(CO)4": {"spin": "singlet", "reacting_bonds": ["Ta–N 2.02 Å, order 0.96; summed over that group's 2 donor atoms, 1.38"], "charges_e": ["Ta +0.28"], "dipole_D": 6.46, "symmetry_number": 1}, "CpH": {"spin": "singlet", "reacting_bonds": ["H–C 1.11 Å, order 0.92"], "dipole_D": 0.49, "symmetry_number": 2}}, "reaction_enthalpy_at_298_K_kJ_mol": {"ωB97M-V": 129.5, "PW6B95-D3(BJ)": 131.2, "PBE0-D3(BJ)": 124.8, "r²SCAN-D4": 110.0, "range": "21.2 kJ/mol, 17% of their mean size", "signs": "agree"}, "of_which_zero_point_kJ_mol": -4.6, "reaction_entropy_at_298_K_J_mol_K": 10.6, "ωB97M-V_reaction_free_energy_at_1_bar_kJ_mol": {"100 °C": 125.4, "200 °C": 124.2, "300 °C": 122.9, "400 °C": 121.6}, "paths": [{"whole_spin": "singlet", "tries": 240, "path": "The lowest found. A lower one may exist.", "stages": [{"saddle_between": "the reactants' complex and the products' complex, by descents on the potential, whose saddle is like this one", "imaginary_mode_cm-1": "1088i", "enthalpy_over_the_free_reactants_at_298_K_kJ_mol": {"ωB97M-V": 136.0, "PW6B95-D3(BJ)": 130.4, "PBE0-D3(BJ)": 111.1, "r²SCAN-D4": 92.3, "range": "43.7 kJ/mol, 37% of their mean size", "signs": "agree"}, "of_which_zero_point_kJ_mol": -9.5, "entropy_at_298_K_J_mol_K": -182.8, "parting": ["Ta–C 2.73 Å, order 0.34; summed over that group's 5 donor atoms, 0.66", "H–N 1.44 Å, order 0.28"], "forming": ["Ta–N 2.18 Å, order 0.61; summed over that group's 2 donor atoms, 1.09", "H–C 1.30 Å, order 0.59"], "charge_on_the_first_reactants_atoms_e": -0.16, "structure_Å": "Ta 0.00 0.00 0.00; C 0.74 2.55 0.64; H 0.90 2.82 -0.41; C 1.79 2.43 1.63; H 2.86 2.40 1.41; C 1.21 2.36 2.87; H 1.74 2.27 3.83; C -0.25 2.34 2.72; H -0.93 2.71 3.49; C -0.49 2.58 1.30; H -1.46 2.76 0.85; C -0.86 1.12 -1.55; O -1.32 1.78 -2.38; C 0.33 -1.91 -0.67; O 0.52 -2.98 -1.05; C -1.80 -0.85 -0.51; O -2.80 -1.36 -0.78; C 1.38 0.10 -1.59; O 2.15 0.10 -2.44; N 0.99 -0.55 1.96; H 1.54 0.11 2.50; H 1.25 -1.51 2.18; N -0.42 -0.27 2.12; H -0.45 1.06 2.67; H -0.88 -1.04 2.59"}], "lowest_complexes_found": [{"what": "the products' complex", "enthalpy_over_the_free_reactants_at_298_K_kJ_mol": {"ωB97M-V": 101.5, "PW6B95-D3(BJ)": 99.1, "PBE0-D3(BJ)": 94.5, "r²SCAN-D4": 79.8, "range": "21.7 kJ/mol, 23% of their mean size", "signs": "agree"}, "entropy_at_298_K_J_mol_K": -165.1, "parting": ["Ta–C 2.95 Å, order 0.18; summed over that group's 5 donor atoms, 0.34", "H–N 2.66 Å, order 0.00"], "forming": ["Ta–N 2.09 Å, order 0.84; summed over that group's 2 donor atoms, 1.30", "H–C 1.10 Å, order 0.91"], "charge_on_the_first_reactants_atoms_e": -0.01}]}], "rates": {"°C": [100, 200, 300, 400], "log10_rate_constant_cm3_per_molecule_and_s": {"ωB97M-V": [-34.8, -30.7, -27.9, -26.0], "PW6B95-D3(BJ)": [-34.2, -30.2, -27.6, -25.7], "PBE0-D3(BJ)": [-31.5, -28.1, -25.8, -24.1], "r²SCAN-D4": [-28.9, -26.0, -24.1, -22.7], "range": [5.9, 4.7, 3.8, 3.3]}, "ωB97M-V_log10_chance_per_collision": [-25.4, -21.3, -18.7, -16.7], "ωB97M-V_limited_at_300_°C_by": "a saddle", "ωB97M-V_tunnelling_factor_at_the_highest_saddle": [1.8, 1.4, 1.3, 1.2]}, "run_times": ["search over shapes, conformers and spins, with the learned potential OrbMol-v2, 4 runs (6 to 19 atoms): 16 to 161 s each on 4 vCPUs (AMD EPYC).", "ωB97X-D3(BJ) relaxations and vibrations, and single points in four functionals, in PySCF, 2 runs (14 to 19 atoms): 4,039 to 6,079 s each on 16 vCPUs (AMD EPYC).", "ωB97X-D3(BJ) relaxations and vibrations, and single points in four functionals, in PySCF, 2 runs (6 to 11 atoms): 35 to 154 s each on 4 vCPUs (AMD EPYC).", "search for a reaction's path, with the learned potential OrbMol-v2, 3 runs (25 atoms): 1,204 to 1,808 s each on 16 vCPUs (AMD EPYC, Intel Xeon).", "ωB97X-D3(BJ) saddle search and vibrations, and single points in four functionals, in PySCF (25 atoms): 3,395 s on 16 vCPUs (AMD EPYC).", "ωB97X-D3(BJ) relaxation of a complex, its vibrations, and single points in four functionals, in PySCF (25 atoms): 11,676 s on 16 vCPUs (AMD EPYC)."]}